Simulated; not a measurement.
{"property": "nucleation of a metal on a surface: a small cluster", "metal": "Mn", "atoms": 3, "substrate": "monolayer 1T-SnS₂", "series": ["Mn clusters on monolayer 1T-SnS₂, by the number of atoms", "Clusters of 3 atoms on monolayer 1T-SnS₂, by the metal", "Clusters of 3 Mn atoms, by the substrate"], "slab": "It's one free-standing layer. Its cell has 48 atoms.", "method": "Plane-wave PAW DFT, with a dipole correction, a 2×2 k-mesh and 0.03 eV of Gaussian smearing, from which the energies are extrapolated to none. r²SCAN+rVV10 (cutoff 510 eV) chose the structures. PBEsol (420 eV) and rev-vdW-DF2 (420 eV) relaxed those again wherever they give a value, with no wider search. Each of these has its own lattice constant. In the DFT code each final energy had a search for lower electronic states with collinear spins, which doesn't try every magnetic order. There is no spin–orbit, zero-point or thermal term, and no vibrations were calculated. The free atom is in each method's lowest state, which needn't be the real atom's.", "search": "The learned potentials PET-MAD-S v1.6.0 and PET-OMat-S v1.0.0 (with D3) and a third one relaxed 530 random, grown and altered starts, and any that split or came within 4.3 Å of its periodic image was dropped. r²SCAN+rVV10 at 450 eV on a 1×1 k-mesh shifted off Γ began to relax 8 of their low structures, and went on with 2, of which 1 had the full settings. A potential also chose some of the relaxations' steps, but every structure here ends on DFT's own forces (at most 0.06 eV/Å, or 0.08 in the other relaxed methods).", "definitions": "On the learned potentials most of this metal's clusters break bonds of this surface, so flat and heaped ones aren't compared. The energies are of the lowest structure that was met by relaxing clusters onto the surface, and include any reaction, so the binding against free atoms is only a lower bound. A positive binding is a gain.", "known_errors": "This method missed our own marks against measurements. In r²SCAN+rVV10, dimers' binding on metals had a median error of 47% (0.09 eV; always guessing the measured median gives 34%), too strong in 6 of 14, with the right sign in 10 of 11 changes over 0.1 eV. Lone atoms' binding, nearly all on metals, had a median error of 26% (0.53 eV; always guessing the measured median gives 15%), too strong in 21 of 26, with the right sign in 48 of 62 changes over 0.1 eV. Whether the flat cluster of six is the lower gave the observed wetting in 50 of 59 pairs, and wrongly said 'wets' in 9 and 'does not wet' in 0, while guessing that metals alone are wetted gets 50. No nitride, silica or passivated face was among these. A search of twice the effort from another seed, on 5 random pairs of this sort, ended over 0.1 eV lower for 3 of 10 structures and as much higher for 1 (by at most 0.6 eV, or 4% of that one's binding against free atoms).", "doubts": ["Some of these results are doubtful; see the notes after them."], "energies_eV": {"binding per atom, against lone adatoms": {"r²SCAN+rVV10": 0.33}, "binding per atom, against free atoms": {"r²SCAN+rVV10": 3.62, "PBEsol": 4.31, "rev-vdW-DF2": 3.84}}, "agreement_on_the_sign": {"binding per atom, against lone adatoms": "all 3 methods agree"}, "structures_in_r²SCAN+rVV10": {"surface_cell_ang": [[14.62, 0.0], [7.31, 12.66]], "lowest": {"shape": "planar", "distances_between_neighbours_ang": [2.58, 2.58], "each_atom's_nearest_in_the_slab_ang": ["S 2.25, S 2.30, S 2.35", "S 2.25, S 2.30, S 2.35", "S 2.36, S 2.36, S 2.54, Sn 2.65"], "heights_over_the_clean_slab's_highest_atom_but_H_ang": [0.43, 0.44, -0.21], "slab_bonds_parted": {"S–Sn": 6}, "largest_move_of_a_slab_atom_but_H_ang": 1.31, "bader_charge_e": 2.98, "atoms'_Hirshfeld_moments_muB": [4.1, 4.1, -3.7], "moment_of_the_cell_muB": 5.0, "highest_filled_and_lowest_empty_level_on_the_mesh_from_the_vacuum_eV": [-5.46, -4.94], "binding_within_the_cluster_lifted_off_and_frozen_eV": 1.46, "binding_of_that_frozen_cluster_to_the_slab_eV": 9.42, "distance_to_its_periodic_image_ang": 10.4, "atoms_from_its_middle_ang": ["Mn 2.10 0.45 0.21", "Mn -2.10 0.46 0.22", "Mn 0.00 -0.91 -0.43"], "nearest_slab_atoms_ang": ["S 3.99 1.65 -0.03", "S -3.99 1.65 -0.03", "S 2.04 -1.85 0.28", "S -2.04 -1.85 0.28", "S 0.00 1.52 0.33", "Sn 0.00 -2.89 -2.19", "Sn 1.60 0.23 -2.61", "Sn -1.60 0.23 -2.61"]}}, "lone_adatom": {"binding_against_the_free_atom_eV": {"r²SCAN+rVV10": 3.29}, "in_r²SCAN+rVV10": {"each_atom's_nearest_in_the_slab_ang": ["S 2.34, S 2.34, S 2.34, Sn 2.63"], "heights_over_the_clean_slab's_highest_atom_but_H_ang": [0.38], "largest_move_of_a_slab_atom_but_H_ang": 0.78, "bader_charge_e": 1.08, "atoms'_Hirshfeld_moments_muB": [4.3], "moment_of_the_cell_muB": 5.0, "highest_filled_and_lowest_empty_level_on_the_mesh_from_the_vacuum_eV": [-5.27, -5.03]}}, "free_atom's_unpaired_electrons": {"r²SCAN+rVV10": 5.0, "PBEsol": 5.0, "rev-vdW-DF2": 5.0, "HSE06+D3(BJ)": 5.0}, "clean_slab_in_r²SCAN+rVV10": {"band_edges_from_the_vacuum_on_a_3x3_mesh_through_Gamma_eV": [-7.12, -5.16]}, "other_runs": "Those of the lone adatom, the clean slab and the other references are in this pair's record of two atoms, and each smaller cluster's in its own.", "notes_on_the_results": {"doubts": ["An atom of the lowest cluster of 2 lies 0.6 Å below the slab's highest atom but H, and so in the surface or a hollow of it.", "On the learned potentials, bonds of the slab parted under 56% of the clusters of four that were let down on it. Such structures are many, so a lower one may well have been missed, for the lone adatom too."]}, "run_times": ["relaxations with a learned potential, and not DFT, 2 runs (51 atoms): 4 to 12 s each on one shared H100.", "search for a cluster's structures on the learned potential PET-MAD-S v1.6.0 (51 atoms): 877 s on 8 vCPUs (AMD EPYC).", "search for a cluster's structures on the learned potential PET-OMat-S v1.0.0 (51 atoms): 401 s on 8 vCPUs (AMD EPYC).", "r²SCAN+rVV10 points of a first look at a cluster, in the DFT code, 4 runs (51 atoms): 12 to 13 s each on one H100.", "r²SCAN+rVV10 points of a first look at a cluster (first steps chosen on PET-MAD-S v1.6.0, corrected to them), in the DFT code, 2 runs (51 atoms): 20 to 21 s each on one H100.", "r²SCAN+rVV10 points of a first look at a cluster (first steps chosen on PET-OMat-S v1.0.0, corrected to them), in the DFT code, 2 runs (51 atoms): 18 to 19 s each on one H100.", "r²SCAN+rVV10 points that relax a cluster, in the DFT code (51 atoms): 14 s on one H100.", "r²SCAN+rVV10 points that relax a cluster (first steps chosen on PET-MAD-S v1.6.0, corrected to them), in the DFT code (51 atoms): 31 s on one H100.", "r²SCAN+rVV10 points that relax a cluster, with the search for lower states (first steps chosen on PET-MAD-S v1.6.0, corrected to them), in the DFT code (51 atoms): 38 s on one H100.", "PBEsol points that relax a cluster, with the search for lower states (first steps chosen on PET-MAD-S v1.6.0, corrected to them), in the DFT code (51 atoms): 42 s on one H100.", "rev-vdW-DF2 points that relax a cluster, with the search for lower states (first steps chosen on PET-MAD-S v1.6.0, corrected to them), in the DFT code (51 atoms): 41 s on one H100.", "r²SCAN+rVV10 single points of a cluster lifted off its slab, with the search for lower states, in the DFT code (3 atoms): 13 s on one H100."]}